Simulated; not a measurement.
{"formula": "MnPd6Pt", "space_group": "Fm-3m", "property": "orbital make-up of the electronic states", "method": {"name": "r²SCAN, with Löwdin's projections of the states", "program": "our DFT code", "known_error": "In our tests on 61 crystals, our DFT code and VASP agreed within 0.05 eV on a centre and 1 point on a share nine times in ten, but another choice of orbitals often changes a share by 10 to 60% of itself, and typically moves a centre by 0.1 eV, or by 0.3 for an early metal's d and 0.7 for a metal's p."}, "notes": ["Our DFT code projects the states on free atoms' orbitals, made orthogonal by Löwdin's method, and our own script averages over energy, so counts and shares are approximate.", "A shell's centre is the mean energy of the middle 80% of its filled states, over all its element's atoms, and its marks are the means around their 10% and 90% points. Its count includes its share of the bonds, so a formally empty shell has one too.", "Energies are from the Fermi level, and states are counted down to −12 eV. A shell may have gaps between its marks, so its centre is a mean and needn't be a level. Weight in a distant band can pull a mark far out, and the centre too.", "Densities of states are of both spins, and are converged to about 5%, except beside narrow peaks and in dips. Those at the Fermi level are averaged over about 0.1 eV, so beside a steep edge they take in its tail.", "The rest of the states lies in shells that aren't named, such as most elements' outer s, or in no orbital, as between the atoms. Most metals' empty p shells aren't projected on, so their neighbours' counts and shares take in part of that weight.", "These states are calculated without spin–orbit coupling, which would split Pt 5d.", "The remaining notes are on the crystal's structure and ground state.", "r²SCAN can give a metal moments that are too large, or that the real one lacks, and can choose the wrong order."], "structure": {"cell": {"a": 7.819}, "sites": [["Mn", "4a", 0, 0, 0], ["Pd", "24d", 0, 0.25, 0.25], ["Pt", "4b", 0.5, 0.5, 0.5]], "relaxed_in": "r²SCAN", "starting_structure": "a guess, made by putting other elements into another crystal's structure, and relaxing or resizing it with learned potentials"}, "values": {"filled_shells": {"Mn 3d": {"electrons_per_atom": 5.4, "centre_eV": -3.02, "lower_mark_eV": -4.8, "upper_mark_eV": -1.2}, "Pd 4d": {"electrons_per_atom": 9.3, "centre_eV": -2.71, "lower_mark_eV": -4.9, "upper_mark_eV": -0.7}, "Pt 5d": {"electrons_per_atom": 9.0, "centre_eV": -3.05, "lower_mark_eV": -5.1, "upper_mark_eV": -0.6}}, "states_at_the_fermi_level_per_eV_per_atom": 0.98, "mean_states_per_eV_per_atom_in_ranges_from_the_fermi_level": {"−1.5 to 0 eV": 1.48, "−0.3 to 0 eV": 1.15, "0 to 0.3 eV": 0.75, "0 to 1.5 eV": 0.41}, "shares_at_the_fermi_level_percent": {"Pd 4d": 76, "Pt 5d": 15, "Mn 3d": 1, "the rest": 8}, "states_at_the_fermi_level_per_eV_per_atom_of_its_element": {"Mn 3d": 0.083, "Pd 4d": 0.99, "Pt 5d": 1.16}}, "ground_state": {"method": "r²SCAN", "program": "our DFT code", "energy_above_hull_meV_per_atom": 0, "magnetic_order": "ferromagnetic"}, "notes_on_the_results": {"notes": ["Within 1.5 eV of the Fermi level the density of states, per eV and atom and averaged over about 0.1 eV, is highest (1.84) at −1.00 eV. Within 1.5 eV of the Fermi level it is lowest (0.26) at +0.65 eV."]}, "run_times": {"this_property": ["Our DFT code, r²SCAN single point with density of states (8 atoms, 8×8×8 k-mesh, 15×15×15 k-mesh for the density of states, spin-polarised): 31 s on 16 vCPUs (AMD EPYC)."]}}